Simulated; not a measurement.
{"formula": "ZnAt2", "space_group": "P4_2/nmc", "property": "band gap", "method": {"name": "HSE06, without phonons or spin–orbit coupling, but for the values that name the coupling", "program": "dft", "known_error": "We have no test against measurement on compounds of Po or At, and in our tests on 56 of Tl, Pb or Bi, HSE06 without spin–orbit coupling missed the measured gap by 0.5 eV on average, and was usually too wide."}, "notes": ["The change that spin–orbit coupling makes to the gap is from HSE06 made self-consistent with it.", "The gap with the coupling is the one to compare with measurement.", "In our tests on 16 gaps under 4 eV, HSE06 with the coupling was 0.2 eV narrower than measured on average, and it can be 1 eV narrower in an ionic crystal.", "The remaining notes are on the crystal's structure and ground state.", "Nearly all the compounds of At from which the hull is built are copies of like elements' compounds, so a missing competing phase is likelier than usual.", "Spin–orbit coupling, left out unless a result names it, is strong in At. In our r²SCAN tests it raised four astatides' formation energies by 0.2 eV per At atom, lowered KAtF₄'s by as much, and narrowed the astatides' gaps by up to 0.9 eV."], "structure": {"origin_choice": 2, "cell": {"a": 4.265, "c": 12.774}, "sites": [["Zn", "2a", 0.75, 0.25, 0.75], ["At", "4d", 0.25, 0.25, 0.1184]], "relaxed_in": "r²SCAN+rVV10", "starting_structure": "a guess, made by putting other elements into another crystal's structure, with its cell estimated from like compounds, by learned potentials and a fit to DFT's volumes"}, "values": {"band_gap_eV": 2.17, "gap_type": "direct", "valence_top_at": "Γ", "conduction_bottom_at": "Γ", "least_direct_gap_eV": 2.17, "band_gap_with_spin_orbit_eV": 1.22, "least_direct_gap_with_spin_orbit_eV": 1.22}, "ground_state": {"method": "r²SCAN+rVV10", "program": "dft", "energy_above_hull_meV_per_atom": 0, "band_gap_eV": 1.7, "band_gap_with_spin_orbit_eV": 0.87, "magnetic_order": "none"}, "run_times": {"this_property": ["HSE06 single point with band energies (6 atoms, 36 k-points, bands at 2 k-points): 17 s on 16 vCPUs (AMD EPYC).", "HSE06 single point (6 atoms, 16 k-points): 16 s on 16 vCPUs (Intel Xeon).", "HSE06+SOC single point (6 atoms, 16 k-points): 2.2 min on 16 vCPUs (Intel Xeon).", "Together these used 44 vCPU-minutes."]}}